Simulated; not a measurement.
{"material": "Fm-3m Pd(111) on Aea2 Si₂CN₄(100)", "family": "metals on semiconductors and insulators", "design": {"substrate": "Si2CN4", "film": "Pd", "fit": 1}, "method": "One abrupt interface between two stoichiometric slabs in vacuum, at 0 K, with the film strained to the substrate. Indices are on the axes of each space group's standard setting. Each crystal was relaxed beforehand in r²SCAN+rVV10 in VASP. The learned potential PET-MAD ranked its faces and endings, and with D3 chose the arrangement, and but for magnetic metals and some other magnets set the film's thinning and inner displacements and each slab's far face, which DFT holds as they are. r²SCAN+rVV10 in our DFT code (PAW, 480 eV, dipole correction) relaxed up to 6 Å on each side of the interface, and the same atoms of each slab alone, for up to three pairs of endings. The values are those of the pair with the highest work of separation less the cost of its two cuts, which is the potential's less what the bare slabs gain in DFT. Band edges are those of the unstrained bulk crystals in HSE06, plus any spin–orbit shift from r²SCAN in VASP, lined up by the atoms' potentials in each slab's middle, and followed to the interface along any field there.", "check_against_measurements": {"summary": "The barriers were compared with published measurements on 249 pairs, whatever face was measured and with a pair's two barriers related by its measured gap, and were 0.45 eV off for electrons and 0.53 for holes (root mean square), with the largest misses on wide gaps. Their differences between two substrates under one metal beat predicting none, though for electrons only narrowly without the gaps of over 5 eV, but those between two metals on one substrate didn't: they were 0.44 eV off against 0.38, though 70% of those measured at 0.2 eV or more had the right sign. The works were compared with those of 62 pairs, mostly from liquid drops on ceramics or glass and then raised by 28% (the median by which the solid metals' calculated surface energies exceed their liquids' measured surface tensions), and were 0.76 J/m² too high on average, most of all on nitrides, SiC and diamond, and their differences were worse than predicting none (1.04 against 0.54 J/m²). The dipole is unchecked. Where two metals' barriers were calculated to differ by 0.65 eV or more, the measured difference was typically a third of that, so a ranking of metals is the calculation's, and may not hold in real contacts. The 25 electron barriers that were calculated at 0.6 eV or less, with 1.5 eV or more for holes, were 0.5 eV too low on average. About a fifth of the library was added after this comparison: most of its magnets, ordered alloys and semimetals, every crystal of over 24 atoms, and those with Pr, Nd or a noble gas. Eleven electron barriers with those metals, seven of them Cr's, were then 0.77 eV off, or 0.43 without Cr on BN, which was 2.2 eV too low. Three more were stopped unfinished.", "properties": {"electron barrier": {"bar": "missed, with an error in a change of substrate of 0.63 eV, against a bar of 0.40 and 1.31 for predicting no change", "least_change_taken_as_resolved": "0.65 eV"}, "hole barrier": {"bar": "missed, with an error in a change of substrate of 0.80 eV, against a bar of 0.40 and 1.71 for predicting no change", "least_change_taken_as_resolved": "0.8 eV"}}, "failed": {"a barrier's change between two metals on one substrate": "an error of 0.44 eV, against a bar of 0.40 and 0.38 for predicting no change", "work of separation": "an error in a change of 1.04 J/m², against a bar of 0.45 and 0.54 for predicting no change"}}, "known_limit": "Against measurements of liquid metals on crystals with a gap, this method's works of separation did worse than predicting no change. They are those of ideal, clean faces, and can be many times the measured ones, above all on diamond, SiC and nitrides. Our DFT code often warns that a k-mesh, which is shifted off Γ, lacks the crystal's symmetry. For 107 bulk crystals with that warning, the HSE06 gaps were within 0.1 eV of VASP's. Its effect on the slabs is untested.", "warnings": ["Nothing tests how far the two crystals would react in time, or whether this interface could be grown. Other faces, endings or oxygen contents can give very different values."], "substrate": {"formula": "Si2CN4", "space_group": "Aea2", "lattice_lengths_A": [5.447, 13.937, 4.835], "face": "(100)", "cells_in_the_ending": 1, "outer_planes_before_relaxing": "SiN, CN₂ at 0.7 Å, SiN at 1.3 Å, SiN at 2.8 Å", "on_the_relaxed_bare_face": "each element's outermost atom lies at a depth of 0.0 Å for N, 0.4 Å for C and 0.5 Å for Si", "hse06_gap_eV": 5.77, "r2scan_rvv10_gap_without_spin_orbit_coupling_eV": 4.9, "spin_orbit_coupling_included": false, "bare_ionisation_energy_eV": 7.69, "bare_electron_affinity_eV": 1.92}, "film": {"formula": "Pd", "space_group": "Fm-3m", "lattice_lengths_A": [3.897, 3.897, 3.897], "face": "(111)", "cells_in_the_ending": 1, "outer_planes_before_relaxing": "Pd, Pd at 2.3 Å", "note": "The lattice lengths are the unstrained crystal's, and the bare levels the strained film's.", "bare_work_function_eV": 5.29}, "fit": "5 cells of Pd(111) on 1 of Si₂CN₄(100), with [1-21] along [001], in 33.7 Å² and 79 atoms; the film is strained by +1.3% and +1.1% in the plane and −1.0% along its normal", "values": {"electron_barrier_eV": 3.68, "hole_barrier_eV": 2.09, "work_of_separation_J_per_m2": 1.67, "shortest_distance_across_A": 2.01, "interface_dipole_eV": -0.3}, "standard_errors": {}, "definitions": {"electron_barrier_eV": "The substrate's conduction edge less the Fermi level.", "hole_barrier_eV": "The Fermi level less the substrate's valence edge.", "work_of_separation_J_per_m2": "The energy to part the interface into two relaxed slabs, with the film still strained.", "shortest_distance_across_A": "The shortest distance between an atom of the substrate and one of the film.", "interface_dipole_eV": "How far joining raises the film's levels against the substrate's, from where a common vacuum level puts them."}, "search": ["the learned potential PET-MAD, with D3's dispersion, relaxed 32 placings, and has a work of separation of 1.85 J/m² for this one", "Si₂CN₄ ends, before relaxing and in one cell of its face, in SiN, CN₂ at 0.7 Å, SiN at 1.3 Å, SiN at 2.8 Å"], "other_endings": [], "bonding": "shortest distance across 2.01 Å (Pd–N, the film's atom first); contacts within 1.17 times their covalent radii and 0.7 Å of both atoms' shortest: Pd–N 5.9 per nm² at 2.01–2.22 Å, Pd–Si 5.9 per nm² at 2.33–2.73 Å", "structure": {"cell_A": [[4.835, 0.0, 0.0], [2.418, 6.968, 0.0], [0.0, 0.0, 44.8]], "symbols": "N Si N C N Si N N Si N C N Si N N Si N C N Si N N Si N C N Si N N Si N C N Si N N Si N C N Si N N Si N C N Si N Pd Pd Pd Pd Pd Pd Pd Pd Pd Pd Pd Pd Pd Pd Pd Pd Pd Pd Pd Pd Pd Pd Pd Pd Pd Pd Pd Pd Pd Pd", "substrate_atoms": 49, "positions_from_the_learned_potential_A": [[4.1, 2.68, 7.2], [2.61, 2.33, 7.69], [1.89, 0.84, 7.62], [4.55, 6.6, 7.65], [4.68, 5.42, 7.68], [4.81, 3.79, 8.21], [1.66, 3.5, 8.49], [4.1, 3.74, 9.83], [2.42, 4.1, 9.95], [2.15, 5.76, 10.13], [7.04, 6.93, 10.43], [4.61, 1.13, 10.72], [4.84, 2.79, 11.06], [1.67, 3.19, 11.22], [4.1, 3.17, 12.57], [2.42, 2.82, 12.72], [2.14, 1.2, 13.11], [2.18, 0.0, 13.25], [4.56, 5.77, 13.39], [4.84, 4.15, 13.77], [1.68, 3.8, 13.93], [4.1, 3.8, 15.29], [2.42, 4.15, 15.44], [2.14, 5.77, 15.83], [4.59, 0.0, 15.97], [4.56, 1.2, 16.11], [4.84, 2.82, 16.5], [1.68, 3.17, 16.65], [4.1, 3.17, 18.01], [2.42, 2.82, 18.17], [2.14, 1.2, 18.55], [2.18, 0.0, 18.69], [4.56, 5.77, 18.83], [4.84, 4.15, 19.22], [1.68, 3.8, 19.37], [4.09, 3.79, 20.74], [2.43, 4.21, 20.87], [2.2, 5.86, 21.18], [4.62, 0.05, 21.5], [4.56, 1.22, 21.83], [4.84, 2.88, 22.0], [1.69, 3.24, 22.09], [4.1, 3.42, 23.49], [2.41, 3.15, 23.65], [2.09, 1.54, 24.29], [2.14, 0.37, 23.91], [4.55, 6.17, 23.63], [4.86, 4.65, 24.47], [1.69, 4.36, 24.57], [5.16, 1.47, 37.6], [1.13, 0.07, 35.38], [4.35, 5.65, 33.18], [5.15, 1.47, 30.98], [1.15, 0.09, 28.76], [4.36, 0.08, 26.57], [2.74, 2.86, 37.6], [3.55, 1.47, 35.38], [4.35, 0.07, 33.18], [2.74, 2.86, 30.96], [3.55, 1.47, 28.75], [1.96, 1.47, 26.49], [2.74, 5.65, 37.6], [3.55, 4.25, 35.38], [4.35, 2.86, 33.18], [2.75, 5.65, 30.97], [3.54, 4.25, 28.77], [1.97, 4.28, 26.56], [5.16, 4.25, 37.6], [1.13, 2.86, 35.38], [1.93, 1.47, 33.18], [5.17, 4.26, 30.97], [1.13, 2.85, 28.75], [4.38, 2.87, 26.5], [2.74, 0.07, 37.6], [5.96, 5.65, 35.38], [1.93, 4.25, 33.18], [2.73, 0.08, 30.97], [5.97, 5.65, 28.79], [4.34, 5.61, 26.53]], "relaxed_positions_A": [[4.1, 2.68, 7.2], [2.61, 2.33, 7.69], [1.89, 0.84, 7.62], [4.55, 6.6, 7.65], [4.68, 5.42, 7.68], [4.81, 3.79, 8.21], [1.66, 3.5, 8.49], [4.1, 3.74, 9.83], [2.42, 4.1, 9.95], [2.15, 5.76, 10.13], [7.04, 6.93, 10.43], [4.61, 1.13, 10.72], [4.84, 2.79, 11.06], [1.67, 3.19, 11.22], [4.1, 3.17, 12.57], [2.42, 2.82, 12.72], [2.14, 1.2, 13.11], [2.18, 0.0, 13.25], [4.56, 5.77, 13.39], [4.84, 4.15, 13.77], [1.68, 3.8, 13.93], [4.1, 3.8, 15.29], [2.42, 4.15, 15.44], [2.14, 5.77, 15.83], [4.59, 0.0, 15.97], [4.56, 1.2, 16.11], [4.84, 2.82, 16.5], [1.68, 3.17, 16.65], [4.1, 3.17, 18.01], [2.42, 2.82, 18.17], [2.14, 1.2, 18.55], [2.18, 0.0, 18.69], [4.56, 5.77, 18.83], [4.84, 4.15, 19.22], [1.68, 3.8, 19.37], [4.1, 3.79, 20.73], [2.43, 4.2, 20.87], [2.18, 5.85, 21.19], [4.6, 0.05, 21.51], [4.54, 1.21, 21.84], [4.83, 2.88, 22.01], [1.68, 3.23, 22.09], [4.09, 3.42, 23.49], [2.41, 3.12, 23.66], [2.08, 1.53, 24.31], [2.15, 0.35, 23.93], [4.58, 6.16, 23.64], [4.85, 4.63, 24.5], [1.68, 4.32, 24.59], [5.16, 1.53, 37.62], [1.13, 0.14, 35.4], [4.36, 5.71, 33.2], [5.15, 1.51, 31.0], [1.14, 0.08, 28.77], [4.35, 0.07, 26.6], [2.75, 2.93, 37.62], [3.55, 1.53, 35.4], [4.36, 0.14, 33.2], [2.73, 2.89, 30.99], [3.54, 1.48, 28.78], [1.93, 1.46, 26.52], [2.75, 5.71, 37.62], [3.55, 4.32, 35.4], [4.36, 2.93, 33.2], [2.75, 5.69, 30.99], [3.53, 4.24, 28.79], [1.94, 4.27, 26.58], [5.16, 4.32, 37.62], [1.13, 2.92, 35.4], [1.94, 1.53, 33.2], [5.16, 4.29, 31.0], [1.12, 2.86, 28.78], [4.36, 2.86, 26.52], [2.75, 0.14, 37.62], [5.97, 5.71, 35.4], [1.94, 4.32, 33.2], [2.73, 0.11, 31.0], [5.96, 5.66, 28.82], [4.32, 5.59, 26.56]], "largest_force_eV_per_A": 0.034}, "run_times": ["structure search with the learned potential PET-MAD and D3 (79 atoms): 237 s on 16 vCPUs (AMD EPYC).", "r²SCAN+rVV10 potentials and edges of a bulk crystal in our DFT code (14 atoms): 5 s on 16 vCPUs (AMD EPYC).", "HSE06 band edges of a bulk crystal in our DFT code (14 atoms): 16 s on 16 vCPUs (AMD EPYC).", "r²SCAN+rVV10 relaxation of a slab in our DFT code, 3 runs (30 to 79 atoms): 26 to 140 s each on 16 vCPUs (AMD EPYC, Intel Xeon).", "r²SCAN+rVV10 single point of a slab in our DFT code, 3 runs (30 to 79 atoms): 40 to 203 s each on 16 vCPUs (AMD EPYC, Intel Xeon)."]}